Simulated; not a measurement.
{"series": "Zn clusters on Rh(111)", "what_changes": "the number of atoms", "about": "These values are gathered from the members' own records, and the series may have further members that aren't given here. A pair of members is compared in the methods that have both. The methods disagree on it if two put it in opposite orders, each by more than any stated margin, and it's otherwise too close to tell if one is within that margin. Signs are counted likewise. A percentage is null where the mean size is within the margin. Agreement between methods doesn't show that they're right.", "quantities": [{"quantity": "heaped less flat, for the whole cluster (positive if flat is lower), in eV", "methods_and_checks": ["Slab DFT in our DFT code, on the lowest flat and heaped clusters that a search with learned potentials and DFT found. Each semilocal method relaxed those, and any hybrid's or VASP's values are single points. A positive binding is a gain. One that breaks or much stretches a bond of the slab counts as reacted, and is used only where no other was found, or where most clusters react. A cluster is heaped if an atom sits on top of others, or stands over 1.2 Å above one and clearly further from the slab, so an upright one counts. Any other is called flat, and can be tilted, puckered or even three-dimensional. Either may be a saddle. This method missed our own marks against measurements. In r²SCAN+rVV10, dimers' binding on metals had a median error of 47% (0.09 eV; always guessing the measured median gives 34%), too strong in 6 of 14, with the right sign in 10 of 11 changes over 0.1 eV. Lone atoms' binding, nearly all on metals, had a median error of 26% (0.53 eV; always guessing the measured median gives 15%), too strong in 21 of 26, with the right sign in 48 of 62 changes over 0.1 eV. Whether the flat cluster of six is the lower gave the observed wetting in 50 of 59 pairs, and wrongly said 'wets' in 9 and 'does not wet' in 0, while guessing that metals alone are wetted gets 50. No nitride, silica or passivated face was among these. The search can miss a form's lowest cluster, and the slab, its mesh or a sheet's cell can be too small. A search of twice the effort from another seed, on 25 random pairs whose surface mostly stays intact, ended over 0.1 eV lower for 8 of 129 structures and as much higher for 1 (by at most 1.2 eV, or 11% of that one's binding against free atoms). It found 6 forms that the first hadn't, and missed 3. With a denser mesh (and a metal one layer thicker) or a wider sheet, the binding per atom of 12 clusters of four against free atoms moved by at most 0.09 eV (2%). Heaped less flat moved by at most 0.11 eV (10% of its mean size), but for one case whose new search missed the lowest heap, by 2.0 eV."], "members": [{"member": "2 atoms", "note": "Its own record lists doubts.", "PBEsol": 1.43, "r²SCAN+rVV10": 1.52, "RPBE": 0.93}, {"member": "3 atoms", "note": "Its own record lists doubts.", "PBEsol": 1.41, "r²SCAN+rVV10": 1.49, "RPBE": 1.0}, {"member": "4 atoms", "note": "Its own record lists doubts.", "PBEsol": 1.13, "r²SCAN+rVV10": 1.22, "RPBE": 0.86}, {"member": "5 atoms", "note": "Its own record lists doubts.", "PBEsol": 0.74, "r²SCAN+rVV10": 0.76, "RPBE": 0.54}, {"member": "6 atoms", "note": "Its own record lists doubts.", "PBEsol": 0.97, "r²SCAN+rVV10": 1.0, "RPBE": 0.73}], "agreement": {"margin": 0.05, "all methods": {"on_each_member's_sign": {"agree": 5, "disagree": 0}, "on_each_pair's_order": {"agree": 9, "disagree": 0, "too_close_to_tell": 1}}, "r²SCAN+rVV10 against PBEsol": {"on_each_member's_sign": {"agree": 5, "disagree": 0}, "on_each_pair's_order": {"agree": 9, "disagree": 0, "too_close_to_tell": 1}, "mean_difference": 0.062, "mean_absolute_difference_as_percent_of_the_mean_size": 5.5, "mean_absolute_difference_in_changes_between_members_as_percent_of_their_mean_size": 11.0}, "RPBE against PBEsol": {"on_each_member's_sign": {"agree": 5, "disagree": 0}, "on_each_pair's_order": {"agree": 9, "disagree": 0, "too_close_to_tell": 1}, "mean_difference": -0.324, "mean_absolute_difference_as_percent_of_the_mean_size": 28.5, "mean_absolute_difference_in_changes_between_members_as_percent_of_their_mean_size": 42.3}}}, {"quantity": "binding of the last atom, against a lone adatom, in eV", "methods_and_checks": ["Slab DFT in our DFT code, on the lowest flat and heaped clusters that a search with learned potentials and DFT found. Each semilocal method relaxed those, and any hybrid's or VASP's values are single points. A positive binding is a gain. One that breaks or much stretches a bond of the slab counts as reacted, and is used only where no other was found, or where most clusters react. A cluster is heaped if an atom sits on top of others, or stands over 1.2 Å above one and clearly further from the slab, so an upright one counts. Any other is called flat, and can be tilted, puckered or even three-dimensional. Either may be a saddle. This method missed our own marks against measurements. In r²SCAN+rVV10, dimers' binding on metals had a median error of 47% (0.09 eV; always guessing the measured median gives 34%), too strong in 6 of 14, with the right sign in 10 of 11 changes over 0.1 eV. Lone atoms' binding, nearly all on metals, had a median error of 26% (0.53 eV; always guessing the measured median gives 15%), too strong in 21 of 26, with the right sign in 48 of 62 changes over 0.1 eV. Whether the flat cluster of six is the lower gave the observed wetting in 50 of 59 pairs, and wrongly said 'wets' in 9 and 'does not wet' in 0, while guessing that metals alone are wetted gets 50. No nitride, silica or passivated face was among these. The search can miss a form's lowest cluster, and the slab, its mesh or a sheet's cell can be too small. A search of twice the effort from another seed, on 25 random pairs whose surface mostly stays intact, ended over 0.1 eV lower for 8 of 129 structures and as much higher for 1 (by at most 1.2 eV, or 11% of that one's binding against free atoms). It found 6 forms that the first hadn't, and missed 3. With a denser mesh (and a metal one layer thicker) or a wider sheet, the binding per atom of 12 clusters of four against free atoms moved by at most 0.09 eV (2%). Heaped less flat moved by at most 0.11 eV (10% of its mean size), but for one case whose new search missed the lowest heap, by 2.0 eV."], "members": [{"member": "2 atoms", "note": "Its own record lists doubts.", "PBEsol": 0.07, "r²SCAN+rVV10": 0.09, "RPBE": 0.03}, {"member": "3 atoms", "note": "Its own record lists doubts.", "PBEsol": 0.23, "r²SCAN+rVV10": 0.25, "RPBE": 0.13}, {"member": "4 atoms", "note": "Its own record lists doubts.", "PBEsol": 0.13, "r²SCAN+rVV10": 0.15, "RPBE": 0.07}, {"member": "5 atoms", "note": "Its own record lists doubts.", "PBEsol": 0.32, "r²SCAN+rVV10": 0.33, "RPBE": 0.15}, {"member": "6 atoms", "note": "Its own record lists doubts.", "PBEsol": 0.37, "RPBE": 0.25}]}, {"quantity": "energy per atom over the bulk metal, in eV", "methods_and_checks": ["Slab DFT in our DFT code, on the lowest flat and heaped clusters that a search with learned potentials and DFT found. Each semilocal method relaxed those, and any hybrid's or VASP's values are single points. A positive binding is a gain. One that breaks or much stretches a bond of the slab counts as reacted, and is used only where no other was found, or where most clusters react. A cluster is heaped if an atom sits on top of others, or stands over 1.2 Å above one and clearly further from the slab, so an upright one counts. Any other is called flat, and can be tilted, puckered or even three-dimensional. Either may be a saddle. This method missed our own marks against measurements. In r²SCAN+rVV10, dimers' binding on metals had a median error of 47% (0.09 eV; always guessing the measured median gives 34%), too strong in 6 of 14, with the right sign in 10 of 11 changes over 0.1 eV. Lone atoms' binding, nearly all on metals, had a median error of 26% (0.53 eV; always guessing the measured median gives 15%), too strong in 21 of 26, with the right sign in 48 of 62 changes over 0.1 eV. Whether the flat cluster of six is the lower gave the observed wetting in 50 of 59 pairs, and wrongly said 'wets' in 9 and 'does not wet' in 0, while guessing that metals alone are wetted gets 50. No nitride, silica or passivated face was among these. The search can miss a form's lowest cluster, and the slab, its mesh or a sheet's cell can be too small. A search of twice the effort from another seed, on 25 random pairs whose surface mostly stays intact, ended over 0.1 eV lower for 8 of 129 structures and as much higher for 1 (by at most 1.2 eV, or 11% of that one's binding against free atoms). It found 6 forms that the first hadn't, and missed 3. With a denser mesh (and a metal one layer thicker) or a wider sheet, the binding per atom of 12 clusters of four against free atoms moved by at most 0.09 eV (2%). Heaped less flat moved by at most 0.11 eV (10% of its mean size), but for one case whose new search missed the lowest heap, by 2.0 eV."], "members": [{"member": "2 atoms", "note": "Its own record lists doubts.", "PBEsol": -0.45, "r²SCAN+rVV10": -0.46, "RPBE": -0.51}, {"member": "3 atoms", "note": "Its own record lists doubts.", "PBEsol": -0.52, "r²SCAN+rVV10": -0.53, "RPBE": -0.55}, {"member": "4 atoms", "note": "Its own record lists doubts.", "PBEsol": -0.53, "r²SCAN+rVV10": -0.54, "RPBE": -0.55}, {"member": "5 atoms", "note": "Its own record lists doubts.", "PBEsol": -0.57, "r²SCAN+rVV10": -0.58, "RPBE": -0.57}, {"member": "6 atoms", "note": "Its own record lists doubts.", "PBEsol": -0.61, "r²SCAN+rVV10": -0.62, "RPBE": -0.6}], "agreement": {"margin": 0.04, "all methods": {"on_each_member's_sign": {"agree": 5, "disagree": 0}, "on_each_pair's_order": {"agree": 4, "disagree": 0, "too_close_to_tell": 6}}, "r²SCAN+rVV10 against PBEsol": {"on_each_member's_sign": {"agree": 5, "disagree": 0}, "on_each_pair's_order": {"agree": 7, "disagree": 0, "too_close_to_tell": 3}, "mean_difference": -0.01, "mean_absolute_difference_as_percent_of_the_mean_size": 1.9, "mean_absolute_difference_in_changes_between_members_as_percent_of_their_mean_size": 0.0}, "RPBE against PBEsol": {"on_each_member's_sign": {"agree": 5, "disagree": 0}, "on_each_pair's_order": {"agree": 4, "disagree": 0, "too_close_to_tell": 6}, "mean_difference": -0.02, "mean_absolute_difference_as_percent_of_the_mean_size": 4.5, "mean_absolute_difference_in_changes_between_members_as_percent_of_their_mean_size": 45.9}}}]}